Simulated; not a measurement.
{"series": "Wet etching by ClO⁻, as an oxidant, with 3 further water molecules: Ge–SiH₃, with H or SiH₃ on the centre", "what_changes": "the number of SiH₃ groups on the centre", "about": "These values are gathered from the members' own records, and the series may have further members that aren't given here. A pair of members is compared in the methods that have both. The methods disagree on it if two put it in opposite orders, each by more than any stated margin, and it's otherwise too close to tell if one is within that margin. Signs are counted likewise. A percentage is null where the mean size is within the margin. Agreement between methods doesn't show that they're right.", "quantities": [{"quantity": "the free-energy barrier at 25 °C, in kJ/mol, as the largest rise from the separate reactants, their complex or an intermediate", "methods_and_checks": ["Each cluster is a free molecule, whose name gives the bond that breaks after a dash, or as atoms 1 and 2 of its SMILES, and one step's rate isn't a film's etch rate. The functionals' values are def2-TZVPD single points by PySCF 2.15.1, in SMD water unless another continuum is named, on B3LYP-D4's structures, which a learned potential proposed, and with B3LYP-D4's vibrations. Any CCSD(T) is Psi4 1.11's DLPNO, with MP2's correction to the basis limit and ωB97M-V's solvation. The separate reactants are the cluster alone, and the etchant with its waters, each at 1 mol/L but for water, which is pure. Every method's barrier is along the path whose top is the lowest found by ωB97M-V, though it may start from a minimum beside that path, and every method's highest free energy is on that same path, which needn't be the lowest by the other methods. These calculations missed their check against measurements. ωB97M-V's barriers are 13 kJ/mol (17%) off on average for molecules in water, and order 49 of 53 clearly different pairs rightly, but its differences are about as far off as the measured ones are large. Against films' etch rates it's 27 kJ/mol (30%) off for Si, Ge and their compounds, and 44 (54%) too low for metals' oxides. It orders only 24 of 35 clear pairs of films rightly, and wrongly makes nitride faster than silica in dilute HF, and Ge slower than Si in H₂O₂.", "The products' complex is the lowest oxidised form that was found, which may lie further steps beyond the last saddle.", "The search sought only the transfer of the oxidant's O, and not of its Cl, which may be much faster."], "members": [{"member": "GeH₃–SiH₃", "note": "Oxidation in one step. Its record lists a doubt.", "ωB97M-V": 61.9, "PBE0-D3(BJ)": 54.0, "r²SCAN-D4": 31.8, "LC-ωPBE-D3(BJ)": 84.2, "CCSD(T)": 59.8, "ωB97M-V in C-PCM": 58.8}, {"member": "GeH₂(SiH₃)–SiH₃", "note": "Oxidation in one step.", "ωB97M-V": 57.2, "PBE0-D3(BJ)": 50.1, "r²SCAN-D4": 31.3, "LC-ωPBE-D3(BJ)": 78.6, "ωB97M-V in C-PCM": 55.5}, {"member": "GeH(SiH₃)₂–SiH₃", "note": "Oxidation in several steps.", "ωB97M-V": 51.5, "PBE0-D3(BJ)": 46.2, "r²SCAN-D4": 39.8, "LC-ωPBE-D3(BJ)": 70.9, "ωB97M-V in C-PCM": 50.8}, {"member": "Ge(SiH₃)₃–SiH₃", "note": "Oxidation in several steps.", "ωB97M-V": 51.6, "PBE0-D3(BJ)": 50.6, "r²SCAN-D4": 44.3, "ωB97M-V in C-PCM": 50.1}]}, {"quantity": "the path's highest free energy above the separate reactants at 25 °C, in kJ/mol", "methods_and_checks": ["Each cluster is a free molecule, whose name gives the bond that breaks after a dash, or as atoms 1 and 2 of its SMILES, and one step's rate isn't a film's etch rate. The functionals' values are def2-TZVPD single points by PySCF 2.15.1, in SMD water unless another continuum is named, on B3LYP-D4's structures, which a learned potential proposed, and with B3LYP-D4's vibrations. Any CCSD(T) is Psi4 1.11's DLPNO, with MP2's correction to the basis limit and ωB97M-V's solvation. The separate reactants are the cluster alone, and the etchant with its waters, each at 1 mol/L but for water, which is pure. Every method's barrier is along the path whose top is the lowest found by ωB97M-V, though it may start from a minimum beside that path, and every method's highest free energy is on that same path, which needn't be the lowest by the other methods. These calculations missed their check against measurements. ωB97M-V's barriers are 13 kJ/mol (17%) off on average for molecules in water, and order 49 of 53 clearly different pairs rightly, but its differences are about as far off as the measured ones are large. Against films' etch rates it's 27 kJ/mol (30%) off for Si, Ge and their compounds, and 44 (54%) too low for metals' oxides. It orders only 24 of 35 clear pairs of films rightly, and wrongly makes nitride faster than silica in dilute HF, and Ge slower than Si in H₂O₂.", "The products' complex is the lowest oxidised form that was found, which may lie further steps beyond the last saddle.", "The search sought only the transfer of the oxidant's O, and not of its Cl, which may be much faster."], "members": [{"member": "GeH₃–SiH₃", "ωB97M-V": 61.9, "PBE0-D3(BJ)": 54.0, "r²SCAN-D4": 31.8, "LC-ωPBE-D3(BJ)": 84.2, "CCSD(T)": 59.8, "ωB97M-V in C-PCM": 58.8}, {"member": "GeH₂(SiH₃)–SiH₃", "ωB97M-V": 57.2, "PBE0-D3(BJ)": 50.1, "r²SCAN-D4": 31.3, "LC-ωPBE-D3(BJ)": 78.6, "ωB97M-V in C-PCM": 55.5}, {"member": "GeH(SiH₃)₂–SiH₃", "ωB97M-V": 51.5, "PBE0-D3(BJ)": 46.2, "r²SCAN-D4": 39.8, "LC-ωPBE-D3(BJ)": 70.9, "ωB97M-V in C-PCM": 50.8}, {"member": "Ge(SiH₃)₃–SiH₃", "ωB97M-V": 51.6, "PBE0-D3(BJ)": 50.6, "r²SCAN-D4": 44.3, "ωB97M-V in C-PCM": 50.1}]}]}